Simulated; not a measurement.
{"what": "One Ar atom of 25 eV hits α-cristobalite SiO₂(101) with 4.9 Si–H per nm², along the normal, as an ion from a plasma would", "aimed_at": "a point 0.1 Å from the highest Si atom", "series": "Other records change one of the energy, the projectile, the angle, the aim and the surface.", "method": "Born–Oppenheimer dynamics on r²SCAN forces from plane-wave PAW DFT in VASP, at a cutoff of 400 eV, with the PAW files O_GW_new, Si_GW, H_GW and Ar_GW, the Γ point, Gaussian smearing of 0.08 eV and no dipole correction. Our script moved the atoms by velocity Verlet, with a varying time step. The slab was relaxed in r²SCAN, to forces of 0.03 eV/Å, and starts at rest, with no thermal or zero-point motion. The Ar arrives as a neutral atom with 25 eV far from the surface, and stands for an ion that has been neutralised on its way in. The atoms at the slab's back are on weak springs, with friction and a mass of at least 16 daltons, so that they take up the shock as a deep solid would. Atoms over 5.1 Å to the side of the first contact have a weaker friction, which takes up what would have spread sideways, unless the projectile has touched them or they're off their sites. Spin-polarised states are tried as atoms come loose. They're also tried every 70 steps while a bond is broken. If a trial's state is lower, and the atom or group that gains the moment is loose, that gets the difference back as motion, having been pulled back by too high a state. Otherwise the difference is lost. Whatever comes clear of the slab is taken out of the cell, and its energy is corrected for the rest of its way by calculating it and the slab apart. The run ends 60 fs after the last atom had 1 eV or was on its way out, or at a limit of time or steps. It goes on for up to 510 fs after the hardest collision while a halogen, or a projectile heavier than He, is driven in and most of the energy is potential, since it may then rebound. If a bond has changed, an atom other than H is over 2 Å from its place, or the slab has gained or lost an atom, it's then relaxed with its back held, which is a sudden quench.", "surface": "The slab was cut from the bulk crystal, with two sheets of tetrahedra. Its lowest layers are held at the bulk's places, and their cut bonds are capped with H. Its top was annealed with the learned potential PET-MAD-S 1.6, and r²SCAN+rVV10 then chose among several forms. For this impact it was thickened by 4.0 Å of its crystal. The cell is Si₄₈O₈₈H₁₆, over 163 Å², and 12.1 Å thick. Here only 40 atoms count as its back, and the rest are free.", "known_errors": "This is one trajectory, and no yield or mean. The first collision changes smoothly with the aim and the energy, but what leaves and what damage stays can change wholly with a shift of a few tenths of an Å, as a real surface's vibrations would bring. The surface is undamaged, where one under a plasma is soon disordered. The electrons stay in their ground state, so an ion's neutralisation energy and any heating of the electrons are left out. Along the part of its path that lies no more than 1 Å outside the slab, Lindhard and Scharff's formula puts the projectile's loss to them at 0.5 eV (2% of its energy), which is only a rough guide for so slow an atom, and ignores the slab's gap, which should lessen it. The usual cells' sizes and frictions were tested with the learned potential NEP89 and a ZBL repulsion, on 780 impacts of Ar at 25 to 75 eV on 13 surfaces, against cells of about 800 to 1,500 atoms, which for the amorphous ones were wider but no deeper. The projectile's fate was the same in 97%, and the energy that it kept differed by a mean 0.4% of the impact's. Where either cell lost an atom off its top, both lost as many in about 70%. The counts of broken bonds differed by 28% of their mean. This sort of impact hasn't been checked against measurements.", "doubts": ["Some of these results are doubtful; see the notes after them."], "depths": "Depths count down from the host's top, which is the highest atom of its own elements in the slab at rest, outside any loose molecule, and are negative above that. Bonds are judged by distance.", "first_atoms_near_the_line_of_flight_in_r²SCAN": [{"atom": "H", "depth_Å": -1.29, "off_the_line_by_Å": 0.68, "bonded_to": "1 Si", "its_shortest_bond_Å": 1.47, "Bader_charge_e": -0.65}, {"atom": "Si", "depth_Å": 0.04, "off_the_line_by_Å": 0.1, "bonded_to": "3 O and 1 H", "its_shortest_bond_Å": 1.47, "Bader_charge_e": 3.09}, {"atom": "O", "depth_Å": 0.0, "off_the_line_by_Å": 1.53, "bonded_to": "2 Si", "its_shortest_bond_Å": 1.62, "Bader_charge_e": -1.61}, {"atom": "O", "depth_Å": 0.4, "off_the_line_by_Å": 1.65, "bonded_to": "2 Si", "its_shortest_bond_Å": 1.62, "Bader_charge_e": -1.62}], "outcome_in_r²SCAN": "The Ar is reflected, and keeps 1.22 eV (4.9% of its energy). Nothing else leaves within 347 fs. No bond is left broken or new.", "the_trajectory_in_r²SCAN": {"fs": 347, "steps": 400, "the_projectile's_greatest_depth_Å": -1.01, "its_closest_approaches_Å": {"H": 1.78, "O": 1.92, "Si": 1.56}, "what_came_clear": [{"what": "Ar", "through": "the top", "clear_after_fs": 104, "kinetic_energy_far_away_eV": 1.22, "degrees_from_the_normal": 22, "turned_by_degrees": 158, "cost_of_the_rest_of_its_way_when_taken_out_eV": 0.03}], "greatest_kinetic_energy_of_one_of_the_slab's_atoms_eV": {"Si": {"in_the_trajectory": 8.08, "from_a_head-on_collision_of_two_free_atoms": 24.24}, "O": {"in_the_trajectory": 4.09, "from_a_head-on_collision_of_two_free_atoms": 20.42}, "H": {"in_the_trajectory": 1.66, "from_a_head-on_collision_of_two_free_atoms": 2.4}}, "where_the_energy_is_at_the_end_eV": {"the_motion_of_all_that_left": 1.22, "the_motion_of_all_that_stayed": 7.18, "potential_energy": 6.9, "taken_up_by_friction": 10.35, "lost_by_the_total's_error": -0.65}, "some_steps": {"columns": ["fs", "the projectile's depth, Å", "its kinetic energy, eV", "its nearest atom, Å", "the slab's kinetic energy, eV", "the potential energy, eV"], "rows": [[1.2, -4.16, 25.0, "H 2.95", 0.0, 0.0], [7.1, -3.51, 24.83, "H 2.34", 0.0, 0.15], [13.0, -2.87, 23.76, "H 1.86", 0.13, 1.09], [19.7, -2.18, 20.43, "H 1.95", 1.49, 3.04], [26.2, -1.57, 15.27, "Si 1.73", 1.55, 8.12], [31.6, -1.2, 4.9, "Si 1.56", 6.51, 13.55], [51.2, -1.1, 0.51, "O 2.22", 11.93, 12.48], [78.4, -1.66, 1.23, "O 3.13", 7.91, 15.77], [103.8, -2.24, 1.25, "O 3.74", 8.47, 14.96], [143.9, null, null, null, 12.99, 9.24], [345.1, null, null, null, 7.36, 6.8]]}}, "the_hardest_collision": {"about": "The step with the greatest force on the projectile, before anything had left. Its potential energy counts from the slab at rest and the projectile far away, and is a single point in each method on r²SCAN's structures.", "fs": 31.6, "depth_Å": -1.2, "nearest_atom": "Si", "distance_Å": 1.56, "r²SCAN_force_eV_per_Å": 35.0, "the_projectile's_kinetic_energy_eV": 4.9, "potential_energy_eV": {"r²SCAN": 13.55, "r²SCAN+rVV10": 13.39, "PBEsol": 12.97, "RPBE": 14.2, "HSE06": 13.61}, "the_methods'_spread": "1.23 eV, which is 5% of the impact's energy"}, "starting_structure": {"about": "36 atoms at and beneath the first contact, relaxed in r²SCAN. All places are in Cartesian Å, with x and y from the aim, and z from the host's top. The line of flight crosses x = y = 0 at z = -0.04.", "cell": [[12.857, 0.0, 0.0], [-2.052, 12.692, 0.0], [0.0, 0.0, 26.1]], "r²SCAN_gap_on_these_k-points_eV": 6.92, "atoms": ["H -0.24 -0.63 1.29", "H -3.97 2.54 1.29", "H 3.49 -3.81 1.29", "H -3.98 -1.18 0.83", "H -0.25 -4.35 0.83", "O 1.18 0.98 0.00", "O -2.55 4.15 0.00", "O 4.90 -2.20 0.00", "Si -0.09 -0.03 -0.04", "Si 3.63 -3.21 -0.04", "Si -3.82 3.14 -0.04", "O -1.45 0.79 -0.40", "O 2.28 -2.39 -0.40", "Si -4.00 -1.72 -0.54", "Si 1.40 4.63 -0.54", "Si -0.27 -4.89 -0.54", "Si 5.13 1.46 -0.54", "O 2.31 3.28 -0.59", "O -3.09 -3.06 -0.59", "O 3.63 1.05 -0.99", "O -0.10 4.22 -0.99", "Si 2.16 1.73 -1.04", "Si -1.56 4.91 -1.04", "O 0.11 -1.17 -1.19", "O -3.62 2.00 -1.19", "Si 1.12 -2.38 -1.54", "Si -2.61 0.79 -1.54", "O -3.40 -0.62 -1.58", "O 0.32 -3.79 -1.58", "O 1.55 1.59 -2.53", "O -1.97 1.03 -3.01", "O 1.75 -2.14 -3.01", "Si 1.80 2.19 -4.01", "O 0.50 3.02 -4.46", "Si -2.07 0.45 -4.51", "O -1.17 -0.88 -4.66"]}, "notes_on_the_results": {"doubts": ["The total energy rose by up to 0.65 eV (3% of the impact's energy).", "The run reached its limit of steps at 347 fs, so more might yet have happened."]}, "run_times": ["r²SCAN relaxation in VASP (152 atoms): 2,424 s on 32 vCPUs (Intel Xeon).", "single points of a free atom or molecule in VASP, in several spin states (r²SCAN) (1 atoms): 32 s on 16 vCPUs (AMD EPYC).", "a leg of a r²SCAN trajectory in VASP, 3 runs (153 atoms): 5,308 to 7,316 s each on 32 vCPUs (AMD EPYC).", "single points in VASP (r²SCAN, r²SCAN+rVV10, PBEsol, RPBE), 2 runs (152 to 153 atoms): 400 to 503 s each on 32 vCPUs (AMD EPYC).", "single points of a free atom or molecule in VASP, in several spin states (r²SCAN, r²SCAN+rVV10, PBEsol, RPBE) (1 atoms): 54 s on 16 vCPUs (AMD EPYC).", "r²SCAN single point in VASP, with Bader's charges by critic2 (152 atoms): 239 s on 32 vCPUs (AMD EPYC).", "single points in VASP (r²SCAN, HSE06), 2 runs (152 to 153 atoms): 1,385 to 1,523 s each on 32 vCPUs (AMD EPYC, Intel Xeon).", "single points of a free atom or molecule in VASP, in several spin states (r²SCAN, HSE06) (1 atoms): 52 s on 16 vCPUs (AMD EPYC)."]}